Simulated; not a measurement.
{"material": "R-3c AlF₃(10-11) on P-3m1 Er₂O₂Se(0001)", "family": "junctions of semiconductors and insulators", "design": {"substrate": "Er2O2Se", "film": "AlF3", "fit": 1}, "method": "One abrupt interface between two stoichiometric slabs in vacuum, at 0 K, with the film strained to the substrate. Indices are on the axes of each space group's standard setting. Each crystal was relaxed beforehand in r²SCAN+rVV10 in VASP. The learned potential PET-MAD ranked its faces and endings, and with D3 chose the arrangement, and but for magnetic metals and some other magnets set the film's thinning and inner displacements and each slab's far face, which DFT holds as they are. r²SCAN+rVV10 in our DFT code (PAW, 480 eV, dipole correction) relaxed up to 6 Å on each side of the interface, and the same atoms of each slab alone, for up to three pairs of endings. The values are those of the pair with the highest work of separation less the cost of its two cuts, which is the potential's less what the bare slabs gain in DFT. Band edges are those of the unstrained bulk crystals in HSE06, plus any spin–orbit shift from r²SCAN in VASP, lined up by the atoms' potentials in each slab's middle, and followed to the interface along any field there.", "check_against_measurements": {"summary": "The valence offsets were compared with published measurements on 103 pairs, whatever face was measured, and the conduction offsets on 40, many of them derived from measured gaps. They were 0.91 and 0.93 eV off (root mean square). Half of the valence offsets were within 0.38 eV, but 19 missed by over 1 eV, and the worst by 3.9 eV. Sorted afterwards, those with a face that is said to be made neutral by a partly filled plane, or with a warning of a field, did no better than predicting no change, and those with a gap of over 6 eV were about 1.2 eV off. The work and the dipole are unchecked. About a fifth of the library was added after this comparison: most of its magnets, ordered alloys and semimetals, every crystal of over 24 atoms, and those with Pr, Nd or a noble gas.", "properties": {"valence offset": {"bar": "missed, with a mean error in a change of 0.92 eV, against a bar of 0.35 and 1.76 for predicting no change", "least_change_taken_as_resolved": "0.95 eV"}, "conduction offset": {"bar": "missed, with a mean error in a change of 0.70 eV, against a bar of 0.35 and 1.42 for predicting no change", "least_change_taken_as_resolved": "0.95 eV"}}}, "known_limit": "Where our DFT code holds a lanthanide's 4f shell in the core, it uses pslibrary's PAW files with an added f projector. That projector was set by agreement with VASP, so a repeat in VASP isn't wholly independent. Our DFT code often warns that a k-mesh, which is shifted off Γ, lacks the crystal's symmetry. For 107 bulk crystals with that warning, the HSE06 gaps were within 0.1 eV of VASP's. Its effect on the slabs is untested.", "warnings": ["The 4f electrons of Er are held in the core, as for a trivalent atom, by pslibrary's PAW files with an added f projector that was set by agreement with VASP.", "Nothing tests how far the two crystals would react in time, or whether this interface could be grown. Other faces, endings or oxygen contents can give very different values."], "caution": "Some of these results are doubtful; see the notes after them.", "substrate": {"formula": "Er2O2Se", "space_group": "P-3m1", "lattice_lengths_A": [3.767, 3.767, 6.712], "face": "(0001)", "cells_in_the_ending": 1, "outer_planes_before_relaxing": "O, Er at 0.6 Å, Se at 2.5 Å", "on_the_relaxed_bare_face": "each element's outermost atom lies at a depth of 0.0 Å for O, 0.6 Å for Er and 2.5 Å for Se", "hse06_gap_eV": 2.97, "r2scan_rvv10_gap_without_spin_orbit_coupling_eV": 2.5, "spin_orbit_coupling_included": true, "bare_ionisation_energy_eV": 4.83, "bare_electron_affinity_eV": 1.86}, "film": {"formula": "AlF3", "space_group": "R-3c", "lattice_lengths_A": [4.795, 4.795, 12.48], "face": "(10-11)", "cells_in_the_ending": 2, "outer_planes_before_relaxing": "F, F₂ at 0.4 Å, Al₂ at 1.0 Å, F₂ at 1.6 Å", "on_the_relaxed_bare_face": "each element's outermost atom lies at a depth of 0.0 Å for F and 1.5 Å for Al", "note": "The lattice lengths are the unstrained crystal's, and the bare levels the strained film's.", "hse06_gap_eV": 10.75, "r2scan_rvv10_gap_without_spin_orbit_coupling_eV": 9.22, "spin_orbit_coupling_included": false, "bare_ionisation_energy_eV": 14.03, "bare_electron_affinity_eV": 3.28}, "fit": "4 cells of AlF₃(10-11) on 7 of Er₂O₂Se(0001), with [01-1-1] along [5-4-10], in 86.0 Å² and 265 atoms; the film is strained by +3.9% and −1.6% in the plane and +0.1% along its normal", "values": {"valence_offset_eV": -6.01, "conduction_offset_eV": 1.76, "work_of_separation_J_per_m2": 1.39, "shortest_distance_across_A": 1.73, "interface_dipole_eV": 3.19, "alignment": "straddling (type I), with the lower conduction edge in Er₂O₂Se and the higher valence edge in Er₂O₂Se"}, "standard_errors": {}, "definitions": {"valence_offset_eV": "The film's valence edge less the substrate's.", "conduction_offset_eV": "The film's conduction edge less the substrate's.", "work_of_separation_J_per_m2": "The energy to part the interface into two relaxed slabs, with the film still strained.", "shortest_distance_across_A": "The shortest distance between an atom of the substrate and one of the film.", "interface_dipole_eV": "How far joining raises the film's levels against the substrate's, from where a common vacuum level puts them."}, "search": ["the learned potential PET-MAD, with D3's dispersion, relaxed 32 placings, and has a work of separation of 1.26 J/m² for this one", "Er₂O₂Se ends, before relaxing and in one cell of its face, in O, Er at 0.6 Å, Se at 2.5 Å", "AlF₃(10-11) is made neutral by a partly filled outer plane, and ends, before relaxing and in 2 cells of its face, in F, F₂ at 0.4 Å, Al₂ at 1.0 Å, F₂ at 1.6 Å", "the potential has no spin, and was given Y in place of Er"], "other_endings": [], "bonding": "shortest distance across 1.73 Å (Al–O, the film's atom first); contacts within 1.17 times their covalent radii and 0.7 Å of both atoms' shortest: Al–O 4.6 per nm² at 1.73–1.89 Å, F–Er 8.1 per nm² at 2.12–2.39 Å", "structure": {"cell_A": [[-1.884, 9.787, 0.0], [-7.534, -6.525, 0.0], [0.0, 0.0, 53.76]], "symbols": "O Er Se Er O O Er Se Er O O Er Se Er O O Er Se Er O O Er Se Er O O Er Se Er O O Er Se Er O O Er Se Er O O Er Se Er O O Er Se Er O O Er Se Er O O Er Se Er O O Er Se Er O O Er Se Er O O Er Se Er O O Er Se Er O O Er Se Er O O Er Se Er O O Er Se Er O O Er Se Er O O Er Se Er O F F F Al Al F F F F F F Al Al F F F F F F Al Al F F F F F F Al Al F F F F F F Al Al F F F F F F Al Al F F F F F F Al Al F F F F F F Al Al F F F F F F Al Al F F F F F F Al Al F F F F F F Al Al F F F F F F Al Al F F F F F F Al Al F F F F F F Al Al F F F F F F Al Al F F F F F F Al Al F F F F F F Al Al F F F F F F Al Al F F F F F F Al Al F F F F F F Al Al F F F", "substrate_atoms": 105, "positions_from_the_learned_potential_A": [[-5.65, -1.09, 6.91], [-3.77, -2.18, 7.49], [-5.65, -3.26, 9.5], [-5.65, -1.09, 11.5], [-3.77, -2.17, 12.09], [-5.65, -1.09, 13.77], [-3.77, -2.17, 14.33], [-5.65, -3.26, 16.29], [-5.65, -1.09, 18.25], [-3.77, -2.17, 18.8], [-5.65, -1.09, 20.49], [-3.79, -2.18, 21.1], [-5.69, -3.3, 23.07], [-5.63, -1.2, 25.11], [-3.75, -2.13, 25.43], [-7.53, 2.17, 6.91], [-5.65, 1.09, 7.49], [-7.53, 0.0, 9.5], [-7.54, 2.17, 11.5], [-5.65, 1.09, 12.09], [-7.53, 2.17, 13.77], [-5.65, 1.09, 14.33], [-7.53, 0.0, 16.29], [-7.53, 2.17, 18.25], [-5.65, 1.09, 18.8], [-7.53, 2.17, 20.49], [-5.64, 1.1, 21.07], [-7.45, -0.09, 22.93], [-7.57, 2.02, 24.63], [-6.09, 0.97, 26.03], [-3.77, 2.17, 6.91], [-1.88, 1.09, 7.49], [-3.77, 0.0, 9.5], [-3.77, 2.17, 11.5], [-1.88, 1.09, 12.09], [-3.77, 2.17, 13.77], [-1.88, 1.09, 14.33], [-3.77, 0.0, 16.29], [-3.77, 2.17, 18.25], [-1.88, 1.09, 18.8], [-3.77, 2.17, 20.49], [-1.89, 1.1, 21.09], [-3.81, 0.1, 23.2], [-3.88, 1.83, 25.63], [-1.8, 0.87, 26.05], [-5.65, 5.44, 6.91], [-3.77, 4.35, 7.49], [-5.65, 3.26, 9.5], [-5.65, 5.44, 11.5], [-3.77, 4.35, 12.09], [-5.65, 5.44, 13.77], [-3.77, 4.35, 14.33], [-5.65, 3.26, 16.29], [-5.65, 5.44, 18.25], [-3.77, 4.35, 18.8], [-5.65, 5.44, 20.49], [-3.76, 4.35, 21.08], [-5.57, 3.31, 23.15], [-5.62, 5.55, 25.21], [-3.63, 5.62, 26.15], [-7.53, -4.35, 6.91], [-7.54, 4.35, 7.49], [-7.53, -6.52, 9.5], [-7.54, -4.35, 11.5], [-7.53, 4.35, 12.09], [-7.53, -4.35, 13.77], [-7.53, 4.35, 14.33], [0.0, 0.0, 16.29], [-7.53, -4.35, 18.25], [-7.53, 4.35, 18.8], [-7.53, -4.35, 20.49], [-7.53, 4.36, 21.09], [-0.03, 0.14, 23.1], [-7.73, -4.14, 25.4], [-5.66, -4.06, 26.28], [-1.88, 5.44, 6.91], [-7.54, -2.18, 7.49], [-1.88, 3.26, 9.5], [-1.89, 5.44, 11.5], [-7.53, -2.17, 12.09], [-1.88, 5.44, 13.77], [-7.53, -2.17, 14.33], [-1.88, 3.26, 16.29], [-1.88, 5.44, 18.25], [-7.53, -2.17, 18.8], [-1.88, 5.44, 20.49], [-7.53, -2.2, 21.07], [-1.98, 3.18, 23.18], [-1.84, 5.48, 24.88], [-7.57, -1.98, 25.6], [-1.88, -1.09, 6.91], [-1.88, 7.61, 7.49], [-3.77, 6.53, 9.5], [-1.89, -1.09, 11.5], [-1.88, 7.61, 12.09], [-1.88, -1.09, 13.77], [-1.88, 7.61, 14.33], [-3.77, 6.52, 16.29], [-1.88, -1.09, 18.25], [-1.88, 7.61, 18.8], [-1.88, -1.09, 20.49], [-1.89, 7.61, 21.07], [-3.79, 6.49, 22.96], [-1.81, -1.27, 24.99], [-1.74, 7.55, 25.27], [-3.45, 0.82, 46.04], [-2.61, 3.9, 46.85], [-6.75, 0.79, 46.85], [-2.11, -0.1, 45.54], [-6.45, 1.33, 45.35], [-2.14, 6.2, 44.94], [-6.02, 2.95, 44.97], [-2.6, 8.71, 44.51], [-5.35, 0.47, 44.39], [-4.01, 4.17, 44.12], [-7.81, 1.18, 44.29], [-5.64, 3.98, 43.46], [-1.96, 7.36, 43.59], [-7.31, 3.66, 42.9], [-2.64, 2.03, 42.9], [-1.26, 6.0, 42.57], [-5.1, 2.55, 42.54], [-9.07, 1.93, 42.21], [-4.31, 0.2, 42.12], [-8.53, 3.51, 41.55], [-3.8, 1.85, 41.53], [-7.04, 0.21, 40.92], [-3.27, 3.47, 40.92], [-7.22, 2.73, 40.56], [-2.51, 1.1, 40.56], [-0.27, 0.0, 40.19], [-4.98, 1.64, 40.19], [-1.96, -0.28, 39.57], [-6.67, 1.36, 39.57], [-4.59, 4.35, 38.95], [-8.35, 1.09, 38.95], [-6.12, -0.02, 38.58], [-3.29, 8.14, 38.58], [-6.29, 2.5, 38.22], [-2.52, 5.76, 38.22], [-5.77, 4.13, 37.6], [-2.01, 7.39, 37.6], [-4.31, 0.87, 36.97], [-9.02, 2.5, 36.97], [-4.49, 3.38, 36.61], [-8.26, 0.12, 36.61], [-6.96, 3.92, 36.25], [-3.19, 7.19, 36.25], [-8.65, 3.64, 35.63], [-3.94, 2.01, 35.63], [-0.92, 0.11, 35.0], [-5.63, 1.74, 35.0], [-3.39, 0.64, 34.64], [-8.1, 2.27, 34.64], [-3.56, 3.16, 34.28], [-7.33, -0.1, 34.28], [-2.1, -0.11, 33.65], [-6.81, 1.52, 33.65], [-2.53, 6.41, 33.03], [-6.29, 3.15, 33.03], [-2.71, 8.93, 32.67], [-5.53, 0.78, 32.67], [-4.22, 4.57, 32.31], [-8.01, 1.28, 32.3], [-5.9, 4.28, 31.7], [-2.16, 7.52, 31.69], [-7.6, 3.9, 31.17], [-2.82, 2.46, 31.01], [-1.51, 6.22, 30.57], [-5.28, 2.92, 30.69], [-1.83, 8.66, 30.35], [-4.52, 0.55, 30.36], [-8.71, 3.67, 29.78], [-4.0, 2.14, 29.72], [-7.4, 0.37, 28.51], [-3.72, 3.74, 28.9], [-7.37, 2.78, 28.95], [-2.69, 1.47, 28.7], [-0.45, 0.3, 28.41], [-5.15, 1.84, 28.34], [-3.2, 4.87, 27.65], [-6.74, 1.73, 27.59], [-3.87, 0.02, 27.04], [-7.74, 2.85, 26.65], [-3.46, 8.31, 27.12], [-4.39, 5.71, 46.04], [-1.66, -0.99, 46.85], [-5.8, -4.1, 46.85], [-3.06, 4.8, 45.54], [-5.51, -3.56, 45.35], [-1.2, 1.3, 44.94], [-5.08, -1.94, 44.97], [-1.66, 3.82, 44.51], [-6.29, 5.37, 44.39], [-3.07, -0.73, 44.12], [-6.87, -3.72, 44.29], [-4.69, -0.91, 43.46], [-1.02, 2.47, 43.59], [-6.37, -1.23, 42.9], [-3.58, 6.93, 42.9], [-0.32, 1.11, 42.57], [-4.16, -2.34, 42.54], [-8.13, -2.96, 42.21], [-5.25, 5.09, 42.12], [-7.59, -1.38, 41.55], [-4.74, 6.74, 41.53], [-6.1, -4.68, 40.92], [-2.33, -1.42, 40.92], [-6.28, -2.17, 40.56], [-3.45, 5.99, 40.56], [-1.21, 4.9, 40.19], [-4.04, -3.26, 40.19], [-2.9, 4.62, 39.57], [-5.72, -3.54, 39.57], [-3.64, -0.55, 38.95], [-7.41, -3.81, 38.95], [-7.06, 4.88, 38.58], [-2.35, 3.24, 38.58], [-5.35, -2.39, 38.22], [-1.58, 0.87, 38.22], [-4.83, -0.76, 37.6], [-1.07, 2.5, 37.6], [-5.25, 5.76, 36.97], [-8.08, -2.4, 36.97], [-3.55, -1.51, 36.61], [-7.32, -4.77, 36.61], [-6.02, -0.97, 36.25], [-2.25, 2.29, 36.25], [-7.71, -1.25, 35.63], [-4.88, 6.91, 35.63], [-1.86, 5.0, 35.0], [-4.68, -3.15, 35.0], [-4.33, 5.53, 34.64], [-7.16, -2.62, 34.64], [-2.62, -1.74, 34.28], [-6.39, -5.0, 34.28], [-3.05, 4.79, 33.65], [-5.87, -3.37, 33.65], [-1.58, 1.52, 33.03], [-5.35, -1.74, 33.03], [-1.76, 4.04, 32.67], [-6.47, 5.67, 32.67], [-3.28, -0.33, 32.3], [-7.03, -3.56, 32.3], [-4.96, -0.61, 31.68], [-1.15, 2.67, 31.68], [-6.6, -0.76, 30.84], [-3.81, 7.22, 31.03], [-0.57, 1.31, 30.68], [-4.44, -2.01, 30.69], [-0.75, 3.83, 30.29], [-5.55, 5.43, 30.34], [-7.82, -1.12, 29.54], [-5.01, 7.06, 29.68], [-6.09, -4.58, 29.21], [-2.7, -1.05, 29.16], [-6.52, -1.9, 28.54], [-3.79, 6.2, 28.7], [-1.55, 5.15, 28.23], [-4.33, -3.0, 28.32], [-2.14, 0.05, 27.74], [-6.04, -3.49, 27.89], [-5.2, 3.51, 26.35], [-7.76, -3.81, 27.61], [-2.58, 3.44, 26.6]], "relaxed_positions_A": [[-5.65, -1.09, 6.91], [-3.77, -2.18, 7.49], [-5.65, -3.26, 9.5], [-5.65, -1.09, 11.5], [-3.77, -2.17, 12.09], [-5.65, -1.09, 13.77], [-3.77, -2.17, 14.33], [-5.65, -3.26, 16.29], [-5.65, -1.09, 18.25], [-3.77, -2.17, 18.8], [-5.65, -1.09, 20.49], [-3.79, -2.18, 21.06], [-5.69, -3.29, 23.0], [-5.62, -1.18, 24.98], [-3.76, -2.13, 25.34], [-7.53, 2.17, 6.91], [-5.65, 1.09, 7.49], [-7.53, 0.0, 9.5], [-7.54, 2.17, 11.5], [-5.65, 1.09, 12.09], [-7.53, 2.17, 13.77], [-5.65, 1.09, 14.33], [-7.53, 0.0, 16.29], [-7.53, 2.17, 18.25], [-5.65, 1.09, 18.8], [-7.53, 2.17, 20.49], [-5.64, 1.1, 21.03], [-7.45, -0.09, 22.86], [-7.58, 2.0, 24.55], [-6.06, 0.97, 25.9], [-3.77, 2.17, 6.91], [-1.88, 1.09, 7.49], [-3.77, 0.0, 9.5], [-3.77, 2.17, 11.5], [-1.88, 1.09, 12.09], [-3.77, 2.17, 13.77], [-1.88, 1.09, 14.33], [-3.77, 0.0, 16.29], [-3.77, 2.17, 18.25], [-1.88, 1.09, 18.8], [-3.77, 2.17, 20.49], [-1.89, 1.09, 21.05], [-3.79, 0.08, 23.11], [-3.87, 1.86, 25.47], [-1.78, 0.9, 25.89], [-5.65, 5.44, 6.91], [-3.77, 4.35, 7.49], [-5.65, 3.26, 9.5], [-5.65, 5.44, 11.5], [-3.77, 4.35, 12.09], [-5.65, 5.44, 13.77], [-3.77, 4.35, 14.33], [-5.65, 3.26, 16.29], [-5.65, 5.44, 18.25], [-3.77, 4.35, 18.8], [-5.65, 5.44, 20.49], [-3.77, 4.35, 21.04], [-5.59, 3.29, 23.08], [-5.61, 5.57, 25.1], [-3.62, 5.58, 26.03], [-7.53, -4.35, 6.91], [-7.54, 4.35, 7.49], [-7.53, -6.52, 9.5], [-7.54, -4.35, 11.5], [-7.53, 4.35, 12.09], [-7.53, -4.35, 13.77], [-7.53, 4.35, 14.33], [0.0, 0.0, 16.29], [-7.53, -4.35, 18.25], [-7.53, 4.35, 18.8], [-7.53, -4.35, 20.49], [-7.53, 4.36, 21.06], [-0.02, 0.13, 23.03], [-7.7, -4.13, 25.26], [-5.64, -4.1, 26.14], [-1.88, 5.44, 6.91], [-7.54, -2.18, 7.49], [-1.88, 3.26, 9.5], [-1.89, 5.44, 11.5], [-7.53, -2.17, 12.09], [-1.88, 5.44, 13.77], [-7.53, -2.17, 14.33], [-1.88, 3.26, 16.29], [-1.88, 5.44, 18.25], [-7.53, -2.17, 18.8], [-1.88, 5.44, 20.49], [-7.53, -2.21, 21.03], [-1.99, 3.19, 23.13], [-1.83, 5.5, 24.77], [-7.56, -1.98, 25.48], [-1.88, -1.09, 6.91], [-1.88, 7.61, 7.49], [-3.77, 6.53, 9.5], [-1.89, -1.09, 11.5], [-1.88, 7.61, 12.09], [-1.88, -1.09, 13.77], [-1.88, 7.61, 14.33], [-3.77, 6.52, 16.29], [-1.88, -1.09, 18.25], [-1.88, 7.61, 18.8], [-1.88, -1.09, 20.49], [-1.89, 7.61, 21.03], [-3.79, 6.49, 22.9], [-1.81, -1.26, 24.88], [-1.75, 7.55, 25.15], [-3.42, 0.83, 45.9], [-2.58, 3.91, 46.71], [-6.72, 0.8, 46.72], [-2.09, -0.09, 45.41], [-6.43, 1.34, 45.22], [-2.12, 6.2, 44.8], [-6.0, 2.96, 44.84], [-2.58, 8.72, 44.38], [-5.33, 0.48, 44.25], [-3.99, 4.17, 43.99], [-7.79, 1.18, 44.16], [-5.61, 3.99, 43.33], [-1.94, 7.37, 43.46], [-7.29, 3.67, 42.77], [-2.62, 2.04, 42.77], [-1.24, 6.01, 42.44], [-5.08, 2.56, 42.41], [-9.04, 1.94, 42.08], [-4.29, 0.21, 41.98], [-8.51, 3.52, 41.42], [-3.77, 1.85, 41.4], [-7.02, 0.22, 40.78], [-3.25, 3.48, 40.78], [-7.2, 2.74, 40.42], [-2.49, 1.1, 40.42], [-0.25, 0.01, 40.06], [-4.96, 1.64, 40.06], [-1.93, -0.27, 39.44], [-6.64, 1.36, 39.44], [-4.56, 4.36, 38.81], [-8.33, 1.09, 38.81], [-6.1, -0.01, 38.45], [-3.27, 8.15, 38.45], [-6.27, 2.51, 38.09], [-2.5, 5.77, 38.09], [-5.75, 4.14, 37.46], [-1.98, 7.4, 37.46], [-4.29, 0.87, 36.84], [-9.0, 2.5, 36.84], [-4.47, 3.39, 36.48], [-8.24, 0.13, 36.48], [-6.94, 3.93, 36.11], [-3.17, 7.19, 36.11], [-8.62, 3.65, 35.49], [-3.91, 2.02, 35.49], [-0.89, 0.12, 34.87], [-5.6, 1.75, 34.87], [-3.37, 0.64, 34.5], [-8.08, 2.28, 34.5], [-3.54, 3.17, 34.14], [-7.31, -0.1, 34.14], [-2.08, -0.1, 33.52], [-6.79, 1.53, 33.52], [-2.5, 6.42, 32.89], [-6.27, 3.16, 32.89], [-2.68, 8.94, 32.53], [-5.51, 0.78, 32.53], [-4.2, 4.59, 32.17], [-7.98, 1.29, 32.18], [-5.88, 4.3, 31.55], [-2.12, 7.53, 31.54], [-7.56, 3.91, 31.04], [-2.8, 2.46, 30.9], [-1.47, 6.23, 30.44], [-5.25, 2.92, 30.58], [-1.77, 8.66, 30.22], [-4.48, 0.56, 30.22], [-8.67, 3.68, 29.63], [-3.97, 2.15, 29.6], [-7.35, 0.38, 28.4], [-3.67, 3.77, 28.82], [-7.31, 2.8, 28.83], [-2.65, 1.49, 28.6], [-0.42, 0.31, 28.29], [-5.11, 1.87, 28.22], [-3.17, 4.85, 27.53], [-6.68, 1.74, 27.45], [-3.83, 0.1, 26.9], [-7.79, 2.77, 26.55], [-3.47, 8.34, 26.98], [-4.37, 5.72, 45.9], [-1.64, -0.98, 46.71], [-5.78, -4.09, 46.72], [-3.03, 4.8, 45.41], [-5.49, -3.55, 45.22], [-1.18, 1.31, 44.8], [-5.06, -1.93, 44.84], [-1.64, 3.83, 44.38], [-6.27, 5.37, 44.25], [-3.04, -0.72, 43.99], [-6.84, -3.71, 44.16], [-4.67, -0.9, 43.33], [-1.0, 2.47, 43.46], [-6.35, -1.22, 42.77], [-3.56, 6.93, 42.77], [-0.3, 1.12, 42.44], [-4.14, -2.33, 42.41], [-8.1, -2.96, 42.08], [-5.23, 5.1, 41.98], [-7.57, -1.37, 41.42], [-4.71, 6.75, 41.4], [-6.08, -4.68, 40.78], [-2.31, -1.41, 40.78], [-6.26, -2.16, 40.42], [-3.43, 6.0, 40.42], [-1.19, 4.91, 40.06], [-4.01, -3.25, 40.06], [-2.88, 4.63, 39.44], [-5.7, -3.53, 39.44], [-3.62, -0.54, 38.81], [-7.39, -3.8, 38.81], [-7.04, 4.88, 38.45], [-2.33, 3.25, 38.45], [-5.32, -2.38, 38.09], [-1.56, 0.88, 38.09], [-4.81, -0.76, 37.46], [-1.04, 2.51, 37.46], [-5.23, 5.77, 36.84], [-8.06, -2.39, 36.84], [-3.53, -1.5, 36.48], [-7.3, -4.76, 36.48], [-6.0, -0.96, 36.11], [-2.23, 2.3, 36.11], [-7.68, -1.24, 35.49], [-4.86, 6.91, 35.49], [-1.84, 5.01, 34.87], [-4.66, -3.14, 34.87], [-4.31, 5.54, 34.5], [-7.13, -2.62, 34.5], [-2.6, -1.73, 34.14], [-6.36, -4.99, 34.14], [-3.02, 4.79, 33.52], [-5.85, -3.36, 33.52], [-1.56, 1.53, 32.89], [-5.33, -1.73, 32.89], [-1.74, 4.05, 32.53], [-6.45, 5.68, 32.53], [-3.26, -0.32, 32.18], [-7.02, -3.55, 32.17], [-4.93, -0.6, 31.53], [-1.13, 2.68, 31.54], [-6.57, -0.77, 30.71], [-3.79, 7.25, 30.89], [-0.53, 1.31, 30.57], [-4.39, -2.0, 30.57], [-0.74, 3.84, 30.16], [-5.52, 5.45, 30.21], [-7.79, -1.11, 29.41], [-4.99, 7.08, 29.53], [-6.08, -4.57, 29.08], [-2.69, -1.03, 29.0], [-6.5, -1.92, 28.42], [-3.77, 6.2, 28.57], [-1.52, 5.15, 28.11], [-4.32, -2.99, 28.18], [-2.1, 0.1, 27.58], [-6.03, -3.49, 27.73], [-5.25, 3.49, 26.22], [-7.75, -3.81, 27.44], [-2.63, 3.38, 26.55]], "largest_force_eV_per_A": 0.112}, "notes_on_the_results": {"warnings": ["AlF₃'s bare levels, and so the dipole, are those of its partly filled plane, and may be far from a real surface's. So may the line-up, where the crystals hardly bond.", "The joined cell has rearranged, moving an atom of O in Er₂O₂Se by 1.5 Å and an atom of F in AlF₃ by 1.6 Å, and another search could end elsewhere.", "The crystals have begun to react or mix, and the values include that. These atoms have lost at least half of their shortest bonds to their own crystal, and are bonded to the other: 1 F of AlF₃ (from Al to Er).", "Alone, the slab of AlF₃ has rearranged, moving an atom of F by 1.9 Å. Its bare levels are that slab's, and the work is measured against it."]}, "run_times": ["structure search with the learned potential PET-MAD and D3 (265 atoms): 1,548 s on 16 vCPUs (AMD EPYC).", "r²SCAN+rVV10 potentials and edges of a bulk crystal in our DFT code, 2 runs (5 to 8 atoms): 4 to 9 s each on 16 vCPUs (AMD EPYC).", "HSE06 band edges of a bulk crystal in our DFT code (5 atoms): 28 s on 16 vCPUs (AMD EPYC).", "HSE06 band edges of a bulk crystal in our DFT code (8 atoms): 10 s on 16 vCPUs (Intel Xeon).", "r²SCAN+rVV10 relaxation of a slab in our DFT code, 3 runs (105 to 265 atoms): 173 to 1,324 s each on 16 vCPUs (AMD EPYC, Intel Xeon).", "r²SCAN+rVV10 single point of a slab in our DFT code (265 atoms): 367 s on 60 vCPUs (Intel Xeon).", "r²SCAN+rVV10 single point of a slab in our DFT code, 2 runs (105 to 160 atoms): 124 to 129 s each on 16 vCPUs (AMD EPYC)."]}